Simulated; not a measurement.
{"formula": "Cs3Ag2O4", "space_group": "Cmcm", "property": "magnetic ground state among collinear orders", "method": {"name": "r²SCAN", "program": "dft", "known_error": "On insulators without a U in our tests, it told rightly whether a magnet has a net moment or is an antiferromagnet in 124 of 135, missed measured ordered moments by 0.4 μB on average, and gave an order to 9 of 22 that really have none. Its competing phases and elements may have used any of our builds. Put on one zero, their energies agreed within 0.13 meV per atom in nine of ten, but about one magnetic run in fifty ended in another state."}, "notes": ["The moments are spins alone, and a site's is that within a sphere whose radius is about 0.4 of its atom's shortest bond.", "A label such as Ag2 counts that element's sites, in the structure's order."], "caution": "Some of these results are doubtful; see the notes after them.", "structure": {"cell": {"a": 6.588, "b": 10.344, "c": 12.054}, "sites": [["Cs", "4c", 0, 0.3052, 0.25], ["Cs", "8f", 0, 0.3451, 0.5742], ["Ag", "4a", 0, 0, 0], ["Ag", "4c", 0, 0.9397, 0.25], ["O", "16h", 0.2063, 0.0638, 0.6102]], "relaxed_in": "r²SCAN", "starting_structure": "a guess, made by putting other elements into another crystal's structure, and relaxing or resizing it with learned potentials"}, "values": {"magnetic_order": "antiferromagnetic", "kind_of_order_is_decided_in_this_method": true, "net_moment_μB_per_formula_unit": 0.0, "site_moments_μB": {"Ag2": [0.36, -0.36], "O": [0.17, -0.17]}, "list_of_orders": [{"order": "spins opposed in all of the Ag2–Ag2 pairs at 6.13 Å and all at 6.16 Å", "energy_meV_per_magnetic_atom": -11.2}, {"order": "the ground state's order (spins opposed in none of the Ag2–Ag2 pairs at 6.13 Å and all at 6.16 Å)", "energy_meV_per_magnetic_atom": -11.2}, {"order": "spins opposed in half of the Ag2–Ag2 pairs at 6.13 Å and all at 6.16 Å", "energy_meV_per_magnetic_atom": -11.1}, {"order": "spins opposed in none of the Ag2–Ag2 pairs at 6.13 Å and half at 6.16 Å", "energy_meV_per_magnetic_atom": -5.7}, {"order": "parallel spins", "energy_meV_per_magnetic_atom": 0}]}, "ground_state": {"method": "r²SCAN", "program": "dft", "energy_above_hull_meV_per_atom": 0}, "notes_on_the_results": {"notes": ["By their coarse meshes of k-points, the list's energies can be several meV off.", "Spins are parallel out to 6.13 Å, and opposed in all of the Ag2–Ag2 pairs at 6.15 Å and in none at 6.59 Å. The spins form alternating (001) layers, 6.0 Å apart. With its spins parallel, the net moment is 1.00 μB per formula unit, which counts the spin outside the spheres too.", "This is the lowest state found from ten collinear starts. The list's distances and energies, per magnetic atom, are from rougher runs with fewer k-points, on the structure relaxed from parallel spins. With the two compared states relaxed and with the full k-points, this state lies 11.9 meV per magnetic atom below parallel spins. The order that is lowest in the list has no final run to set against this one, so the pattern of the opposed spins is in doubt. The list leaves out further states, from −5.6 up. The atoms that count as magnetic here are half of the Ag.", "Without a U, the gap in r²SCAN of a compound with moments on an open d shell can be several times too narrow."]}}